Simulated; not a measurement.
{"property": "ideal tensile strength", "host": "ZrN", "host_structure": "rock-salt", "load": "tension along [1 0 0]", "series": ["Ideal strengths of rock-salt ZrN", "The ideal strength of rock-salt crystals in tension along [1 0 0]"], "definition": "The crystal is stretched along [1 0 0], which is z, with its atoms and the other five stresses relaxed. The x axis is along [0 1 0]. The ideal strength is the first peak of the true stress against the engineering strain, along a path that keeps the cell's periodicity and the symmetry that the load leaves. It is an upper bound for a crystal with no defects, and real ones usually fail far below it.", "method": "r²SCAN, PBEsol and RPBE each relaxed the crystal and followed its own path, in VASP 6.6.1 (a patched build), in a cell of 2 atoms with 5,832 k-points and Methfessel–Paxton smearing of 0.2 eV. All values are from plane waves to 600 eV and the PAW datasets Zr_sv_GW and N_GW_new. Stresses were corrected for the basis's Pulay stress. An optimiser of ours relaxed whatever the load's symmetry leaves free, until what was left should change the stress by about 1% or 0.02 GPa, though a point, even the peak, can be some 6% high where the crystal is about to give way. The highest point was then nudged, within that symmetry, and relaxed again more tightly. A fall of under 2% or 0.12 GPa isn't counted as a peak. The peak is the highest calculated point, so its strain can be off by half a step, and its stress can be about 2% low. The runs had no spin, and at the highest stress a start from parallel moments found no lower state. r²SCAN's path was tested near its highest stress, and further back if it was unstable there. The test took the phonons by finite displacements (Phonopy), at the 16 wavevectors of a supercell of 32 atoms with 216 k-points, and long waves in every direction from the elastic constants under that stress. It misses instabilities at other wavevectors, and any that has healed by that strain. Wavevectors are in the conventional cell's reciprocal vectors. There is no spin–orbit coupling, zero-point motion or temperature.", "known_errors": "On the cases calculated so far, the main method missed its check against published measurements, most of them taken from abstracts or at second hand: the limit in tension should be at least the strength of the best whiskers, nanowires and sheets, and was 2.4 times that at the median of 31 axes. But it was over 10% below in 5, mostly fcc metals along [1 1 0], whose measurements are themselves doubtful. Over all, the order was right in 84% of the pairs whose measurements differ by over 30%. In a sample of cases, a finer k-mesh with less smearing moved most peaks by under 1%, but several metals' by up to 7%. Where a curve pauses, the mesh can also decide whether that pause counts as the first peak, and so change the value severalfold. Single points in a second code, our DFT code, on the same structures gave most peak stresses within 2%, and all over 1 GPa within 6%. A metal's first slope is less certain than its peak. ", "peak_stress_GPa": {"r2SCAN": 30.1, "PBEsol": 31.5, "RPBE": 25.4}, "agreement": "The methods span 6.1 GPa, or 21% of their mean size.", "strain_at_the_peak_percent": {"r2SCAN": 12.5, "PBEsol": 12.5, "RPBE": 12.5}, "how_the_path_ends": {"r2SCAN, PBEsol and RPBE": "The stress passes through a smooth peak."}, "earlier_instability": "In r²SCAN the path becomes unstable at about 9.5% strain and 28.3 GPa, which is 94% of its highest stress, by a soft phonon at q = (1, 0, 0). Beyond that the crystal would leave this path. It may fail there, or turn into a less symmetric form that carries more, which wasn't followed.", "peak_stress_over_modulus_under_this_load_r2SCAN": 0.061, "unstrained_crystal": {"space_group": "Fm-3m (225)", "conventional_cell_to_which_the_indices_refer": {"r2SCAN": {"a_ang": 4.586}, "PBEsol": {"a_ang": 4.553}, "RPBE": {"a_ang": 4.619}}, "modulus_under_this_load_from_the_elastic_constants_r2SCAN_GPa": 496, "the_same_from_a_parabola_through_the_path's_first_three_points_r2SCAN_GPa": 491, "structure_r2SCAN": {"cell_ang": [[2.293, 2.293, 0.0], [0.0, 2.293, 2.293], [2.293, 0.0, 2.293]], "atoms_ang": ["Zr 0.000 0.000 0.000", "N 2.293 2.293 2.293"]}}, "path_r2SCAN": {"columns": ["strain_percent", "stress_GPa", "energy_meV_per_atom", "volume_change_percent", "strain_along_x_percent", "strain_along_y_percent", "the_Zr–N_bond_that_stretches_most_ang"], "rows": ["0.0 | 0.0 | 0.0 | 0.0 | 0.0 | 0.0 | 2.293", "1.0 | 4.69 | 1.8 | 0.6 | -0.2 | -0.2 | 2.316", "2.5 | 10.9 | 10.6 | 1.6 | -0.4 | -0.4 | 2.35", "5.0 | 19.1 | 38.8 | 3.4 | -0.8 | -0.8 | 2.408", "7.5 | 25.0 | 79.8 | 5.1 | -1.1 | -1.1 | 2.465", "10.0 | 29.1 | 129.7 | 6.9 | -1.4 | -1.4 | 2.522", "12.5 | 30.1 | 184.0 | 8.6 | -1.8 | -1.8 | 2.58", "15.0 | 29.3 | 237.9 | 10.2 | -2.1 | -2.1 | 2.637"]}, "tests_of_stability_r2SCAN": {"columns": ["strain_percent", "lowest_phonon", "stiffness_of_the_softest_long_wave_GPa"], "rows": ["5.0 | 2.97 THz at q = (0.5, 0, -0.5) | 108.5", "7.5 | 2.14 THz at q = (0.5, 0, -0.5) | 94.4", "10.0 | 1.82i THz at q = (1, 0, 0) | 69.2"]}, "path_PBEsol_strain_percent_and_stress_GPa": "0.0 0.01; 1.0 5.01; 2.5 11.6; 5.0 20.5; 7.5 26.8; 10.0 30.8; 12.5 31.5; 15.0 30.8", "path_RPBE_strain_percent_and_stress_GPa": "0.0 0.0; 1.0 4.2; 2.5 9.72; 5.0 17.1; 7.5 22.2; 10.0 25.2; 12.5 25.4; 15.0 24.6", "at_the_highest_stress_r2SCAN": {"space_group": "I4/mmm (139)", "stresses_xx_yy_zz_yz_xz_xy_GPa_tension_positive": [-0.02, -0.02, 30.1, 0.0, 0.0, 0.0], "bonds_in_the_cell_with_their_lengths_unstrained_and_here_ang": ["2 Zr–N: 2.29 to 2.58", "4 Zr–N: 2.29 to 2.25"], "structure": {"cell_ang": [[2.253, 2.253, 0.0], [0.0, 2.253, 2.58], [2.253, 0.0, 2.58]], "atoms_ang": ["Zr 0.000 0.000 0.000", "N 2.253 2.253 2.580"]}}, "run_times": ["r²SCAN relaxation of the crystal, in VASP (2 atoms): 193 s on 16 vCPUs (AMD EPYC).", "r²SCAN relaxations along the path, in VASP (2 atoms): 479 s on 16 vCPUs (AMD EPYC).", "r²SCAN single point at the peak, and a trial of moments, in VASP (2 atoms): 74 s on 16 vCPUs (AMD EPYC).", "r²SCAN phonons and stiffness of the unstrained crystal, in VASP (32 atoms): 1,596 s on 32 vCPUs (AMD EPYC).", "r²SCAN phonons and stiffness of the strained crystal, in VASP, 3 runs (32 atoms): 1,922 to 2,543 s each on 32 vCPUs (AMD EPYC).", "PBEsol relaxation of the crystal, in VASP (2 atoms): 30 s on 16 vCPUs (AMD EPYC).", "PBEsol relaxations along the path, in VASP (2 atoms): 307 s on 16 vCPUs (AMD EPYC).", "RPBE relaxation of the crystal, in VASP (2 atoms): 33 s on 16 vCPUs (AMD EPYC).", "RPBE relaxations along the path, in VASP (2 atoms): 253 s on 16 vCPUs (AMD EPYC)."]}